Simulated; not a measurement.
{"formula": "YNi2Sn", "space_group": "Fm-3m", "property": "orbital make-up of the electronic states", "method": {"name": "r²SCAN, with Löwdin's projections of the states", "program": "our DFT code", "known_error": "In our tests on 61 crystals, our DFT code and VASP agreed within 0.05 eV on a centre and 1 point on a share nine times in ten, but another choice of orbitals often changes a share by 10 to 60% of itself, and typically moves a centre by 0.1 eV, or by 0.3 for an early metal's d and 0.7 for a metal's p."}, "notes": ["Our DFT code projects the states on free atoms' orbitals, made orthogonal by Löwdin's method, and our own script averages over energy, so counts and shares are approximate.", "A shell's centre is the mean energy of the middle 80% of its filled states, over all its element's atoms, and its marks are the means around their 10% and 90% points. Its count includes its share of the bonds, so a formally empty shell has one too.", "Energies are from the Fermi level, and states are counted down to −12 eV, or −17 for Y 4d, Sn 5s and Sn 5p. A shell may have gaps between its marks, so its centre is a mean and needn't be a level. Weight in a distant band can pull a mark far out, and the centre too.", "Densities of states are of both spins, and are converged to about 5%, except beside narrow peaks and in dips. Those at the Fermi level are averaged over about 0.1 eV, so beside a steep edge they take in its tail.", "The rest of the states lies in shells that aren't named, such as most elements' outer s, or in no orbital, as between the atoms. Most metals' empty p shells aren't projected on, so their neighbours' counts and shares take in part of that weight.", "The d shell of Y is wide enough to take in part of the neighbours' states, so its weight in the filled states and at the Fermi level can be too high.", "These states are calculated without spin–orbit coupling, which would split Sn 5p."], "caution": "The crystal's structure or ground state is in some doubt; see the notes after the results.", "structure": {"cell": {"a": 6.441}, "sites": [["Y", "4a", 0, 0, 0], ["Ni", "8c", 0.25, 0.25, 0.25], ["Sn", "4b", 0.5, 0.5, 0.5]], "relaxed_in": "r²SCAN", "starting_structure": "a guess, made by putting other elements into a known structure and scaling its cell"}, "values": {"filled_shells": {"Y 4d": {"electrons_per_atom": 2.5, "centre_eV": -2.77, "lower_mark_eV": -6.5, "upper_mark_eV": -0.7}, "Ni 3d": {"electrons_per_atom": 9.0, "centre_eV": -1.68, "lower_mark_eV": -2.7, "upper_mark_eV": -0.7}, "Sn 5s": {"electrons_per_atom": 1.3, "centre_eV": -8.31, "lower_mark_eV": -9.2, "upper_mark_eV": -5.1}, "Sn 5p": {"electrons_per_atom": 3.1, "centre_eV": -3.4, "lower_mark_eV": -5.1, "upper_mark_eV": -0.9}}, "states_at_the_fermi_level_per_eV_per_atom": 0.7, "mean_states_per_eV_per_atom_in_ranges_from_the_fermi_level": {"−1.5 to 0 eV": 1.34, "−0.3 to 0 eV": 0.67, "0 to 0.3 eV": 0.68, "0 to 1.5 eV": 0.35}, "shares_at_the_fermi_level_percent": {"Ni 3d": 58, "Y 4d": 18, "Sn 5p": 15, "Sn 5s": 1, "the rest": 7}, "states_at_the_fermi_level_per_eV_per_atom_of_its_element": {"Y 4d": 0.52, "Ni 3d": 0.82, "Sn 5s": 0.027, "Sn 5p": 0.43}}, "ground_state": {"method": "r²SCAN", "program": "our DFT code", "energy_above_hull_meV_per_atom": 109, "magnetic_order": "none"}, "notes_on_the_results": {"notes": ["Within 1.5 eV of the Fermi level the density of states, per eV and atom and averaged over about 0.1 eV, is highest (4.66) at the lower end of that range. Within 1.5 eV of the Fermi level it is lowest (0.15) at −0.90 eV.", "The remaining notes are on the crystal's structure and ground state.", "Another structure of this formula, one built by analogy with a form of YPt₂Sn, in space group P6_3/mmc, lies 79 meV per atom below the crystal."]}, "run_times": {"this_property": ["Our DFT code, r²SCAN single point with density of states (4 atoms, 10×10×10 k-mesh, 18×18×18 k-mesh for the density of states): 15 s on 4 vCPUs (Intel Xeon)."]}}